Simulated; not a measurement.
{"formula": "La2PtGa10", "space_group": "I4/mmm", "property": "Bader charges", "method": {"name": "r²SCAN, with Bader's analysis of the density", "program": "our DFT code", "known_error": "In our tests on over 100 crystals, our DFT code's and VASP's mean charges of an element differed by 0.01 e in the median, and by about 0.3 e at most, in perchlorates, where our DFT code's match a calculation with all the electrons."}, "notes": ["Sites are numbered by element in the order of the structure's list, and are given only where an element's atoms differ by 0.05 e or more.", "A Bader charge is not an oxidation state: in a salt it's usually smaller, and in an alloy it also counts how the atoms share the space.", "Our own script averages the atoms' charges, and gives any maximum of the density on a bond between two like atoms of a non-metal or metalloid to those atoms.", "Electrons between the atoms, as in an electride, count as an atom's unless the density has a maximum there.", "The values leave out spin–orbit coupling."], "values": {"mean_charges_e": {"La": 1.48, "Pt": -1.4, "Ga": -0.16}, "charges_of_unlike_sites_e": {"Ga1": -0.23, "Ga2": -0.43, "Ga3": -0.51, "Ga4": 0.2}, "mean_basin_volumes_Å3": {"La": 23.2, "Pt": 23.2, "Ga": 18.5}}, "structure": {"cell": {"a": 4.411, "c": 26.149}, "sites": [["La", "4e", 0, 0, 0.1443], ["Pt", "2a", 0, 0, 0], ["Ga", "4d", 0, 0.5, 0.25], ["Ga", "4e", 0, 0, 0.3023], ["Ga", "4e", 0, 0, 0.3955], ["Ga", "8g", 0, 0.5, 0.0512]], "relaxed_in": "r²SCAN", "starting_structure": "a guess, made by putting other elements into another crystal's structure, and relaxing or resizing it with learned potentials"}, "ground_state": {"method": "r²SCAN", "program": "our DFT code", "energy_above_hull_meV_per_atom": 0, "magnetic_order": "none"}, "run_times": {"this_property": ["Our DFT code, r²SCAN single point with Bader charges (13 atoms, 400 k-points): 66 s on 4 vCPUs (AMD EPYC)."]}}